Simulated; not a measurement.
{"material": "Im-3m Nb(110) on I4₁/amd LuVO₄(110)", "family": "metals on semiconductors and insulators", "design": {"substrate": "LuVO4", "film": "Nb", "fit": 1}, "method": "One abrupt interface between two stoichiometric slabs in vacuum, at 0 K, with the film strained to the substrate. Indices are on the axes of each space group's standard setting. Each crystal was relaxed beforehand in r²SCAN+rVV10 in VASP. The learned potential PET-MAD ranked its faces and endings, and with D3 chose the arrangement, and but for magnetic metals and some other magnets set the film's thinning and inner displacements and each slab's far face, which DFT holds as they are. r²SCAN+rVV10 in our DFT code (PAW, 480 eV, dipole correction) relaxed up to 6 Å on each side of the interface, and the same atoms of each slab alone, for up to three pairs of endings. The values are those of the pair with the highest work of separation less the cost of its two cuts, which is the potential's less what the bare slabs gain in DFT. Band edges are those of the unstrained bulk crystals in HSE06, plus any spin–orbit shift from r²SCAN in VASP, lined up by the atoms' potentials in each slab's middle, and followed to the interface along any field there.", "check_against_measurements": {"summary": "The barriers were compared with published measurements on 249 pairs, whatever face was measured and with a pair's two barriers related by its measured gap, and were 0.45 eV off for electrons and 0.53 for holes (root mean square), with the largest misses on wide gaps. Their differences between two substrates under one metal beat predicting none, though for electrons only narrowly without the gaps of over 5 eV, but those between two metals on one substrate didn't: they were 0.44 eV off against 0.38, though 70% of those measured at 0.2 eV or more had the right sign. The works were compared with those of 62 pairs, mostly from liquid drops on ceramics or glass and then raised by 28% (the median by which the solid metals' calculated surface energies exceed their liquids' measured surface tensions), and were 0.76 J/m² too high on average, most of all on nitrides, SiC and diamond, and their differences were worse than predicting none (1.04 against 0.54 J/m²). The dipole is unchecked. Where two metals' barriers were calculated to differ by 0.65 eV or more, the measured difference was typically a third of that, so a ranking of metals is the calculation's, and may not hold in real contacts. The 25 electron barriers that were calculated at 0.6 eV or less, with 1.5 eV or more for holes, were 0.5 eV too low on average. About a fifth of the library was added after this comparison: most of its magnets, ordered alloys and semimetals, every crystal of over 24 atoms, and those with Pr, Nd or a noble gas. Eleven electron barriers with those metals, seven of them Cr's, were then 0.77 eV off, or 0.43 without Cr on BN, which was 2.2 eV too low. Three more were stopped unfinished.", "properties": {"electron barrier": {"bar": "missed, with an error in a change of substrate of 0.63 eV, against a bar of 0.40 and 1.31 for predicting no change", "least_change_taken_as_resolved": "0.65 eV"}, "hole barrier": {"bar": "missed, with an error in a change of substrate of 0.80 eV, against a bar of 0.40 and 1.71 for predicting no change", "least_change_taken_as_resolved": "0.8 eV"}}, "failed": {"a barrier's change between two metals on one substrate": "an error of 0.44 eV, against a bar of 0.40 and 0.38 for predicting no change", "work of separation": "an error in a change of 1.04 J/m², against a bar of 0.45 and 0.54 for predicting no change"}}, "known_limit": "Against measurements of liquid metals on crystals with a gap, this method's works of separation did worse than predicting no change. They are those of ideal, clean faces, and can be many times the measured ones, above all on diamond, SiC and nitrides. Where our DFT code holds a lanthanide's 4f shell in the core, it uses pslibrary's PAW files with an added f projector. That projector was set by agreement with VASP, so a repeat in VASP isn't wholly independent.", "warnings": ["The 4f electrons of Lu are held in the core, as for a trivalent atom, by pslibrary's PAW files with an added f projector that was set by agreement with VASP.", "Nothing tests how far the two crystals would react in time, or whether this interface could be grown. Other faces, endings or oxygen contents can give very different values."], "caution": "Some of these results are doubtful; see the notes after them.", "substrate": {"formula": "LuVO4", "space_group": "I4_1/amd", "lattice_lengths_A": [6.945, 6.945, 6.195], "face": "(110)", "cells_in_the_ending": 1, "outer_planes_before_relaxing": "O₂, LuV at 0.9 Å, O₂ at 1.9 Å, O₂ at 2.5 Å", "on_the_relaxed_bare_face": "each element's outermost atom lies at a depth of 0.0 Å for O, 0.9 Å for V and 1.1 Å for Lu", "hse06_gap_eV": 4.42, "r2scan_rvv10_gap_without_spin_orbit_coupling_eV": 3.26, "spin_orbit_coupling_included": true, "bare_ionisation_energy_eV": 8.89, "bare_electron_affinity_eV": 4.47}, "film": {"formula": "Nb", "space_group": "Im-3m", "lattice_lengths_A": [3.294, 3.294, 3.294], "face": "(110)", "cells_in_the_ending": 1, "outer_planes_before_relaxing": "Nb, Nb at 2.3 Å", "note": "The lattice lengths are the unstrained crystal's, and the bare levels the strained film's.", "bare_work_function_eV": 4.68}, "fit": "8 cells of Nb(110) on 2 of LuVO₄(110), with [1-1-1] along [1-1-1], in 60.8 Å² and 136 atoms; the film is strained by +1.9% and −2.7% in the plane and +0.7% along its normal", "values": {"electron_barrier_eV": 0.49, "hole_barrier_eV": 3.93, "work_of_separation_J_per_m2": 2.15, "shortest_distance_across_A": 2.02, "interface_dipole_eV": -0.28}, "standard_errors": {"electron_barrier_eV": 0.2, "hole_barrier_eV": 0.2, "interface_dipole_eV": 0.2}, "definitions": {"electron_barrier_eV": "The substrate's conduction edge less the Fermi level.", "hole_barrier_eV": "The Fermi level less the substrate's valence edge.", "work_of_separation_J_per_m2": "The energy to part the interface into two relaxed slabs, with the film still strained.", "shortest_distance_across_A": "The shortest distance between an atom of the substrate and one of the film.", "interface_dipole_eV": "How far joining raises the film's levels against the substrate's, from where a common vacuum level puts them.", "standard_errors": "Rough allowances for tied endings, a field in a slab, charge in r²SCAN's bands or a semimetal's gap on the k-mesh. They aren't statistical, and leave out the method's own error."}, "search": ["the learned potential PET-MAD, with D3's dispersion, relaxed 32 placings, and has a work of separation of 2.13 J/m² for this one", "LuVO₄ ends, before relaxing and in one cell of its face, in O₂, LuV at 0.9 Å, O₂ at 1.9 Å, O₂ at 2.5 Å"], "other_endings": [], "bonding": "shortest distance across 2.02 Å (Nb–O, the film's atom first); contacts within 1.17 times their covalent radii and 0.7 Å of both atoms' shortest: Nb–O 14.8 per nm² at 2.02–2.36 Å, Nb–V 1.6 per nm² at 2.75 Å", "structure": {"cell_A": [[5.806, 0.0, 0.0], [0.803, 10.479, 0.0], [0.0, 0.0, 44.8]], "symbols": "O O Lu V O O O O Lu V O O O O Lu V O O O O Lu V O O O O Lu V O O O O Lu V O O O O Lu V O O O O Lu V O O O O Lu V O O O O Lu V O O O O Lu V O O O O Lu V O O O O Lu V O O O O Lu V O O O O Lu V O O O O Lu V O O Nb Nb Nb Nb Nb Nb Nb Nb Nb Nb Nb Nb Nb Nb Nb Nb Nb Nb Nb Nb Nb Nb Nb Nb Nb Nb Nb Nb Nb Nb Nb Nb Nb Nb Nb Nb Nb Nb Nb Nb", "substrate_atoms": 96, "positions_from_the_learned_potential_A": [[4.49, 1.16, 7.28], [4.63, 4.08, 7.27], [2.9, 0.0, 8.39], [4.56, 2.62, 8.13], [3.13, 2.28, 9.1], [5.97, 2.97, 9.11], [1.38, 0.42, 9.85], [1.92, 4.82, 9.85], [1.65, 2.62, 10.7], [0.8, 10.48, 10.76], [5.61, 1.4, 11.68], [3.51, 3.83, 11.68], [0.6, 3.83, 12.3], [2.7, 1.41, 12.3], [4.56, 2.62, 13.23], [2.9, -0.0, 13.23], [4.84, 4.81, 14.16], [4.27, 0.43, 14.16], [3.02, 3.05, 14.76], [0.28, 2.19, 14.76], [0.0, 0.0, 15.69], [1.65, 2.62, 15.69], [1.45, 4.04, 16.61], [1.85, 1.2, 16.61], [4.75, 1.2, 17.22], [4.36, 4.04, 17.22], [2.9, 0.0, 18.14], [4.56, 2.62, 18.14], [3.19, 2.19, 19.07], [5.92, 3.05, 19.07], [1.37, 0.43, 19.67], [1.94, 4.81, 19.67], [1.65, 2.62, 20.6], [0.0, 0.0, 20.6], [5.6, 1.41, 21.54], [3.49, 3.85, 21.58], [0.55, 3.84, 22.1], [2.67, 1.43, 22.21], [4.58, 2.6, 23.11], [3.72, 10.47, 23.07], [4.92, 4.77, 24.05], [4.31, 0.41, 23.95], [3.15, 2.97, 24.87], [0.33, 2.12, 24.76], [0.02, 0.0, 25.4], [1.67, 2.66, 25.73], [1.36, 4.4, 26.17], [1.84, 1.01, 26.73], [1.99, 6.4, 7.28], [2.12, 9.32, 7.27], [6.21, 5.24, 8.39], [2.05, 7.86, 8.13], [0.63, 7.52, 9.1], [3.47, 8.21, 9.11], [4.69, 5.66, 9.85], [5.23, 10.06, 9.85], [4.96, 7.86, 10.7], [3.31, 5.24, 10.76], [3.11, 6.64, 11.68], [1.01, 9.07, 11.68], [3.91, 9.07, 12.3], [6.01, 6.65, 12.3], [2.05, 7.86, 13.23], [6.21, 5.24, 13.23], [2.34, 10.05, 14.16], [1.77, 5.67, 14.16], [6.32, 8.29, 14.76], [3.59, 7.43, 14.76], [3.3, 5.24, 15.69], [4.96, 7.86, 15.69], [4.76, 9.28, 16.61], [5.16, 6.44, 16.61], [2.25, 6.44, 17.22], [1.85, 9.28, 17.22], [0.4, 5.24, 18.14], [2.05, 7.86, 18.14], [0.69, 7.43, 19.07], [3.42, 8.29, 19.07], [4.67, 5.67, 19.67], [5.24, 10.05, 19.67], [4.96, 7.86, 20.6], [3.3, 5.24, 20.6], [3.08, 6.66, 21.52], [1.01, 9.09, 21.57], [3.9, 9.06, 22.16], [5.93, 6.7, 22.19], [2.07, 7.86, 23.14], [6.19, 5.25, 23.01], [2.4, 9.98, 24.06], [1.83, 5.68, 23.8], [6.3, 8.21, 24.91], [3.55, 7.41, 24.86], [3.24, 5.22, 25.29], [4.92, 7.89, 25.92], [4.86, 9.63, 26.57], [4.26, 6.16, 26.99], [6.28, 9.56, 37.53], [4.49, 0.4, 35.29], [6.28, 9.56, 32.93], [4.43, 0.41, 30.55], [6.14, 9.5, 28.32], [0.6, 1.71, 37.53], [5.42, 3.02, 35.29], [0.6, 1.7, 32.93], [5.4, 3.02, 30.62], [0.57, 1.68, 28.31], [1.53, 4.32, 37.53], [0.54, 5.64, 35.29], [1.53, 4.32, 32.93], [0.58, 5.62, 30.65], [1.52, 4.29, 28.15], [2.45, 6.94, 37.53], [1.46, 8.26, 35.29], [2.45, 6.94, 32.93], [1.5, 8.27, 30.62], [2.64, 7.0, 28.26], [3.38, 9.56, 37.53], [1.59, 0.4, 35.29], [3.38, 9.56, 32.93], [1.56, 0.4, 30.56], [3.3, 9.66, 28.07], [3.5, 1.71, 37.53], [2.51, 3.02, 35.29], [3.5, 1.7, 32.93], [2.51, 2.99, 30.57], [3.43, 1.77, 28.21], [4.43, 4.32, 37.53], [3.44, 5.64, 35.29], [4.43, 4.32, 32.93], [3.45, 5.64, 30.57], [4.41, 4.34, 28.35], [5.36, 6.94, 37.53], [4.37, 8.26, 35.29], [5.36, 6.94, 32.93], [4.36, 8.29, 30.58], [5.56, 6.93, 28.46]], "relaxed_positions_A": [[4.49, 1.16, 7.28], [4.63, 4.08, 7.27], [2.9, 0.0, 8.39], [4.56, 2.62, 8.13], [3.13, 2.28, 9.1], [5.97, 2.97, 9.11], [1.38, 0.42, 9.85], [1.92, 4.82, 9.85], [1.65, 2.62, 10.7], [0.8, 10.48, 10.76], [5.61, 1.4, 11.68], [3.51, 3.83, 11.68], [0.6, 3.83, 12.3], [2.7, 1.41, 12.3], [4.56, 2.62, 13.23], [2.9, 0.0, 13.23], [4.84, 4.81, 14.16], [4.27, 0.43, 14.16], [3.02, 3.05, 14.76], [0.28, 2.19, 14.76], [0.0, 0.0, 15.69], [1.65, 2.62, 15.69], [1.45, 4.04, 16.61], [1.85, 1.2, 16.61], [4.75, 1.2, 17.22], [4.36, 4.04, 17.22], [2.9, 0.0, 18.14], [4.56, 2.62, 18.14], [3.19, 2.19, 19.07], [5.92, 3.05, 19.07], [1.37, 0.43, 19.67], [1.94, 4.81, 19.67], [1.65, 2.62, 20.6], [0.0, 0.0, 20.6], [5.62, 1.43, 21.51], [3.51, 3.85, 21.57], [0.59, 3.83, 22.08], [2.7, 1.44, 22.15], [4.62, 2.6, 23.11], [3.75, 10.48, 23.01], [4.94, 4.73, 23.99], [4.36, 0.44, 23.86], [3.16, 2.96, 24.78], [0.35, 2.1, 24.69], [0.06, 0.04, 25.33], [1.71, 2.62, 25.7], [1.38, 4.33, 26.08], [1.72, 0.92, 26.69], [1.99, 6.4, 7.28], [2.12, 9.32, 7.27], [6.21, 5.24, 8.39], [2.05, 7.86, 8.13], [0.63, 7.52, 9.1], [3.47, 8.21, 9.11], [4.69, 5.66, 9.85], [5.23, 10.06, 9.85], [4.96, 7.86, 10.7], [3.31, 5.24, 10.76], [3.11, 6.64, 11.68], [1.01, 9.07, 11.68], [3.91, 9.07, 12.3], [6.01, 6.65, 12.3], [2.05, 7.86, 13.23], [6.21, 5.24, 13.23], [2.34, 10.05, 14.16], [1.77, 5.67, 14.16], [6.32, 8.29, 14.76], [3.59, 7.43, 14.76], [3.3, 5.24, 15.69], [4.96, 7.86, 15.69], [4.76, 9.28, 16.61], [5.16, 6.44, 16.61], [2.25, 6.44, 17.22], [1.85, 9.28, 17.22], [0.4, 5.24, 18.14], [2.05, 7.86, 18.14], [0.69, 7.43, 19.07], [3.42, 8.29, 19.07], [4.67, 5.67, 19.67], [5.24, 10.05, 19.67], [4.96, 7.86, 20.6], [3.3, 5.24, 20.6], [3.09, 6.67, 21.51], [1.0, 9.08, 21.56], [3.9, 9.05, 22.11], [5.93, 6.69, 22.13], [2.09, 7.89, 23.13], [6.2, 5.26, 22.97], [2.46, 10.0, 24.02], [1.8, 5.76, 23.78], [6.38, 8.32, 24.76], [3.62, 7.35, 24.8], [3.24, 5.18, 25.16], [4.94, 8.06, 25.72], [4.82, 9.72, 26.46], [3.53, 5.69, 27.17], [6.05, 9.52, 37.47], [4.26, 0.36, 35.23], [6.05, 9.52, 32.87], [4.26, 0.35, 30.51], [6.01, 9.46, 28.24], [0.37, 1.66, 37.47], [5.19, 2.98, 35.23], [0.37, 1.66, 32.87], [5.21, 2.95, 30.62], [0.4, 1.63, 28.27], [1.3, 4.28, 37.47], [0.31, 5.6, 35.23], [1.3, 4.28, 32.87], [0.32, 5.61, 30.54], [1.27, 4.2, 28.09], [2.22, 6.9, 37.47], [1.24, 8.22, 35.23], [2.22, 6.9, 32.87], [1.25, 8.22, 30.55], [2.25, 6.97, 28.24], [3.15, 9.52, 37.47], [1.36, 0.36, 35.23], [3.15, 9.52, 32.87], [1.36, 0.32, 30.5], [3.17, 9.56, 28.02], [3.27, 1.66, 37.47], [2.29, 2.98, 35.23], [3.27, 1.66, 32.87], [2.31, 2.96, 30.55], [3.3, 1.69, 28.18], [4.2, 4.28, 37.47], [3.21, 5.6, 35.23], [4.2, 4.28, 32.87], [3.21, 5.6, 30.57], [4.23, 4.19, 28.42], [5.13, 6.9, 37.47], [4.14, 8.22, 35.23], [5.13, 6.9, 32.87], [4.14, 8.23, 30.5], [5.16, 6.87, 28.19]], "largest_force_eV_per_A": 0.063}, "notes_on_the_results": {"warnings": ["The Fermi level has reached r²SCAN's own conduction band, whose carriers hold it back, so the barriers are less sure. The edges are read just behind the relaxed atoms.", "The joined cell has rearranged, moving an atom of O in LuVO₄ by 1.9 Å, and another search could end elsewhere.", "The crystals have begun to react or mix, and the values include that. These atoms have lost at least half of their shortest bonds to their own crystal, and are bonded to the other: 1 O of LuVO₄ (from V to Nb)."]}, "run_times": ["structure search with the learned potential PET-MAD and D3 (136 atoms): 198 s on 16 vCPUs (AMD EPYC).", "r²SCAN+rVV10 potentials and edges of a bulk crystal in our DFT code (12 atoms): 6 s on 16 vCPUs (AMD EPYC).", "HSE06 band edges of a bulk crystal in our DFT code (12 atoms): 53 s on 16 vCPUs (AMD EPYC).", "r²SCAN+rVV10 relaxation of a slab in our DFT code, 3 runs (96 to 136 atoms): 372 to 4,377 s each on 16 vCPUs (AMD EPYC, Intel Xeon).", "r²SCAN+rVV10 single point of a slab in our DFT code, 2 runs (96 to 136 atoms): 682 to 3,965 s each on 16 vCPUs (Intel Xeon).", "r²SCAN+rVV10 relaxation of a slab in our DFT code (40 atoms): 18 s on 16 vCPUs (Intel Xeon).", "r²SCAN+rVV10 single point of a slab in our DFT code (40 atoms): 18 s on 16 vCPUs (Intel Xeon)."]}